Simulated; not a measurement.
{"series": "A film of polar (Pca2₁) Hf₀.₅Zr₀.₅O₂ (001), 8 cation planes thick, at the polar bulk's lattice, between Zr(0001) electrodes, polarised upwards, with one O moved from the film's outermost layer into the electrode", "what_changes": "the defect's depth, from the bottom", "about": "These values are gathered from the members' own records, and the series may have further members that aren't given here. A pair of members is compared in the methods that have both. The methods disagree on it if two put it in opposite orders, each by more than any stated margin, and it's otherwise too close to tell if one is within that margin. Signs are counted likewise. A percentage is null where the mean size is within the margin. Agreement between methods doesn't show that they're right.", "quantities": [{"quantity": "the energy to make the defect, in eV", "methods_and_checks": ["Each is a shorted, periodic stack at 0 K, relaxed in r²SCAN+rVV10 in VASP from one domain, with interfaces that the learned potential PET-MAD proposed. The other methods are single points on that structure. The electrodes are strained onto the film, by amounts and in cells that can differ between members. An alloy is one ordered arrangement. A stack with an electrode of pure Fe, Co or Ni has collinear spin, and any other has no spin, even if it's magnetic. A defect can trade electrons with the electrodes, and a charged one is then a sheet of charge, which can cost more than a dilute one would. Against measurements of which electrode takes more oxygen from Hf₀.₅Zr₀.₅O₂, three of four pairs are in the right order, which just misses our mark. TiN rightly comes before RuO₂, Mo and Pt, but W wrongly comes after Pt, by 0.3 eV (9%). Faces of nearly the same energy can have very different barriers, and the search can miss a lower one. Between HfO₂, Hf₀.₅Zr₀.₅O₂ and ZrO₂ on one electrode, beyond the usual shift between those films, 30% of the barriers differed by over 0.25 eV (14% of their mean), and the worst by 2.5 eV, which can reverse the change on switching. So such a difference may come from the face that was found, and not from the film or electrode."], "members": [{"member": "at the bottom face", "note": "There is one in 79 Å², and the emptied site is -1.5 Å above the bottom cation plane and the atom is -4.3 Å above the bottom cation plane. It has doubts on a distorted electrode.", "r²SCAN+rVV10": -0.01, "PBEsol": -0.17, "LDA": -0.28, "RPBE": 0.14}, {"member": "at the top face", "note": "There is one in 79 Å², and the emptied site is 18.2 Å above the bottom cation plane and the atom is 21.2 Å above the bottom cation plane. It has doubts on a distorted electrode.", "r²SCAN+rVV10": -0.23, "PBEsol": -0.43, "LDA": -0.59, "RPBE": 0.01}], "agreement": {"margin": 0.05, "all methods": {"on_each_member's_sign": {"agree": 0, "disagree": 1, "too_close_to_tell": 1}, "on_each_pair's_order": {"agree": 1, "disagree": 0}}, "PBEsol against r²SCAN+rVV10": {"on_each_member's_sign": {"agree": 1, "disagree": 0, "too_close_to_tell": 1}, "on_each_pair's_order": {"agree": 1, "disagree": 0}, "mean_difference": -0.18, "mean_absolute_difference_as_percent_of_the_mean_size": 150.0, "mean_absolute_difference_in_changes_between_members_as_percent_of_their_mean_size": 18.2}, "LDA against r²SCAN+rVV10": {"on_each_member's_sign": {"agree": 1, "disagree": 0, "too_close_to_tell": 1}, "on_each_pair's_order": {"agree": 1, "disagree": 0}, "mean_difference": -0.315, "mean_absolute_difference_as_percent_of_the_mean_size": 262.5, "mean_absolute_difference_in_changes_between_members_as_percent_of_their_mean_size": 40.9}, "RPBE against r²SCAN+rVV10": {"on_each_member's_sign": {"agree": 0, "disagree": 0, "too_close_to_tell": 2}, "on_each_pair's_order": {"agree": 1, "disagree": 0}, "mean_difference": 0.195, "mean_absolute_difference_as_percent_of_the_mean_size": 162.5, "mean_absolute_difference_in_changes_between_members_as_percent_of_their_mean_size": 40.9}}}]}